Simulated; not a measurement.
{"formula": "GdCrS3", "space_group": "Pnma", "property": "orbital make-up of the electronic states", "method": {"name": "r²SCAN, with Löwdin's projections of the states", "program": "our DFT code", "known_error": "In our tests on 61 crystals, our DFT code and VASP agreed within 0.05 eV on a centre and 1 point on a share nine times in ten, but another choice of orbitals often changes a share by 10 to 60% of itself, and typically moves a centre by 0.1 eV, or by 0.3 for an early metal's d and 0.7 for a metal's p."}, "notes": ["Our DFT code projects the states on free atoms' orbitals, made orthogonal by Löwdin's method, and our own script averages over energy, so counts and shares are approximate.", "A shell's centre is the mean energy of the middle 80% of its filled states, over all its element's atoms, and its marks are the means around their 10% and 90% points. Its count includes its share of the bonds, so a formally empty shell has one too.", "r²SCAN puts Gd's filled 4f states about 3 eV too high, and its empty ones too low.", "The shares of the highest filled and the lowest empty state are means over any states that are degenerate with them. Those within 0.3 eV can differ, since a flatter band nearby can outweigh that state.", "The rest of the states lies in shells that aren't named, such as most elements' outer s, or in no orbital, as between the atoms. Most metals' empty p shells aren't projected on, so their neighbours' counts and shares take in part of that weight.", "The d shell of Gd is wide enough to take in part of the neighbours' states, so its weight in the filled states can be too high.", "These states are calculated without spin–orbit coupling, which would split Gd 4f.", "The remaining notes are on the crystal's structure and ground state.", "r²SCAN can choose the wrong magnetic order, or give one to a crystal that really has none."], "caution": "The crystal's structure or ground state is in some doubt; see the notes after the results.", "structure": {"cell": {"a": 7.646, "b": 3.728, "c": 12.942}, "sites": [["Gd", "4c", 0.0906, 0.25, 0.1715], ["Cr", "4c", 0.3444, 0.25, 0.9495], ["S", "4c", 0.1932, 0.25, 0.7894], ["S", "4c", 0.3403, 0.25, 0.5069], ["S", "4c", 0.4844, 0.25, 0.1122]], "relaxed_in": "r²SCAN", "starting_structure": "a guess, made by putting other elements into another crystal's structure, and relaxing or resizing it with learned potentials"}, "values": {"filled_shells": {"Gd 5d": {"electrons_per_atom": 1.8, "centre_eV": null, "lower_mark_eV": null, "upper_mark_eV": -1.8}, "Gd 4f": {"electrons_per_atom": 7.1, "centre_eV": -5.44, "lower_mark_eV": -5.5, "upper_mark_eV": -5.3}, "Cr 3d": {"electrons_per_atom": 4.7, "centre_eV": -2.59, "lower_mark_eV": -5.8, "upper_mark_eV": -1.1}, "S 3p": {"electrons_per_atom": 4.7, "centre_eV": -3.33, "lower_mark_eV": -5.4, "upper_mark_eV": -1.3}}, "shares_within_0.3_eV_of_the_valence_band_top_percent": {"S 3p": 86, "Cr 3d": 6, "Gd 5d": 2, "Gd 4f": 1, "the rest": 4}, "shares_within_0.3_eV_of_the_conduction_band_bottom_percent": {"Gd 5d": 49, "Cr 3d": 28, "S 3p": 8, "Gd 4f": 4, "the rest": 10}, "shares_of_the_highest_filled_state_percent": {"S 3p": 90, "Gd 5d": 3, "Cr 3d": 1, "Gd 4f": 1, "the rest": 4}, "shares_of_the_lowest_empty_state_percent": {"Gd 5d": 52, "Cr 3d": 29, "S 3p": 5, "Gd 4f": 3, "the rest": 11}}, "ground_state": {"method": "r²SCAN", "program": "our DFT code", "energy_above_hull_meV_per_atom": 11, "magnetic_order": "antiferromagnetic", "kind_of_order_is_decided_in_this_method": false}, "notes_on_the_results": {"notes": ["Part of Gd 5d lies far down, among the s bands, which pull its lower mark down to −12.9 eV, and can pull its centre too, which comes out at −4.66 eV, so neither is given as a value.", "Energies are from the valence-band top, and states are counted down to −12 eV, or −17 for Gd 5d, Cr 3d and S 3p. A shell may have gaps between its marks, so its centre is a mean and needn't be a level. Weight in a distant band can pull a mark far out, and the centre too.", "The remaining notes are on the crystal's structure and ground state.", "The magnetic order is undecided, since the lowest states are too close to rank with confidence.", "Against the structure on which the magnetic orders were first compared, the lowest one's relaxation strains the crystal by up to 2.8% and shifts atoms by up to 0.11 Å.", "Without a U, the gap in r²SCAN of a compound with moments on an open d shell can be several times too narrow."]}, "run_times": {"this_property": ["Our DFT code, r²SCAN single point with density of states (20 atoms, 96 k-points, 600-point k-mesh for the density of states, spin-polarised): 6.4 min on 16 vCPUs (Intel Xeon)."]}}